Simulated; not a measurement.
{"formula": "Mg2MoO4(SeO3)", "space_group": "P2_1", "property": "lattice thermal conductivity", "of": {"temperature_K": 300}, "method": {"name": "the phonons' Boltzmann equation with three-phonon, four-phonon and isotope scattering, and wave-like tunnelling between branches, on forces from r²SCAN", "program": "The DFT code, phono3py 4.13 and FourPhonon 1.3, with our own scripts for the force constants", "known_error": "In our test of r²SCAN near 300 K on 44 crystals that are bonded in three dimensions, it lay typically 13% above single crystals' measured values and 50% above polycrystals', and one in ten was off by a factor of 2."}, "notes": ["The crystal is taken as perfectly ordered, and any mixing of its elements on one kind of site, as in a solid solution, would usually lower the conductivity, and greatly if their masses differ widely.", "The conductivity is a mean over directions, for the perfect lattice as it is at 0 K, whether or not that survives to this temperature.", "The force constants were fitted to the forces in 142 randomly displaced supercells, with Born charges found by perturbation theory with r²SCAN.", "The strongest bonds set the cubic forces' share, which says little of a loosely held atom.", "The carriers' medians are weighted by the heat that each mode carries, and that of the free path needn't be the product of the other two. These medians follow whichever modes still carry the heat, so more scattering can raise them.", "Branches are counted from the lowest at each wavevector.", "The phonons' mesh has 315 wavevectors, and a listed mode's share of the heat is that of all its equivalent wavevectors together. The modes nearest Γ also stand for the longer waves that the mesh misses, so their shares, and those of the lowest frequencies, depend on the mesh. The four-phonon rates are sampled at random, so the lifetime and share of a mode that is scattered mostly that way can be far off.", "Tunnelling between branches is in the conductivity, and is left out of the shares of the heat and of the medians.", "An element's sites are numbered in the order in which the structure lists them.", "Wavevectors q are in the reciprocal axes of the conventional cell.", "The remaining notes are on the crystal's structure and ground state.", "In a wide-gap oxide of Ti, V, Nb, Ta, Mo or W, the gap in r²SCAN is typically 0 to 15% below the measured edge of absorption, by our tests."], "structure": {"cell": {"a": 5.259, "b": 8.415, "c": 6.943, "beta": 97.98}, "sites": [["Mg", "2a", 0.0386, 0, 0.2677], ["Mg", "2a", 0.4356, 0.8242, 0.0109], ["Mo", "2a", 0.4168, 0.3283, 0.4861], ["Se", "2a", 0.0391, 0.1293, 0.8781], ["O", "2a", 0.1604, 0.6592, 0.949], ["O", "2a", 0.1888, 0.3107, 0.8736], ["O", "2a", 0.1999, 0.4781, 0.5301], ["O", "2a", 0.254, 0.1461, 0.4573], ["O", "2a", 0.2651, 0.0346, 0.0375], ["O", "2a", 0.3276, 0.8202, 0.3106], ["O", "2a", 0.4693, 0.8696, 0.7339]], "relaxed_in": "r²SCAN", "starting_structure": "a guess, made by putting other elements into another crystal's structure, and relaxing or resizing it with learned potentials"}, "values": {"conductivity_W_per_m_K": 2.1, "conductivity_by_axis_W_per_m_K": {"a": 2.3, "b": 1.9, "c": 2.0}, "principal_conductivities_W_per_m_K": [1.9, 1.9, 2.4], "isotopically_pure_conductivity_W_per_m_K": 2.1, "conductivity_in_100_nm_grains_W_per_m_K": 1.6, "conductivity_by_axis_within_one_100_nm_grain_W_per_m_K": {"a": 1.8, "b": 1.5, "c": 1.6}, "frequency_below_which_heat_is_carried_in_100_nm_grains_cm-1": {"50%": 52, "90%": 240}, "percent_of_heat_by_the_lowest_three_branches_in_100_nm_grains": 63, "lattice_thermal_diffusivity_mm2_per_s": 0.94, "isochoric_heat_capacity_MJ_per_m3_K": 2.2, "heat_carriers": {"median_free_path_nm": 25, "median_speed_km_per_s": 2.5, "median_lifetime_ps": 7.5, "percent_of_heat_capacity_that_carries_half_the_heat": 0.5}, "frequency_below_which_heat_is_carried_cm-1": {"50%": 44, "90%": 178}, "percent_of_heat_by_frequency_cm-1": {"0 to 50": 56, "50 to 100": 26, "100 to 150": 6, "150 to 200": 2, "200 to 250": 2, "250 to 300": 1, "300 to 350": 1, "over 350": 4}, "percent_of_heat_by_branch": {"1": 27, "2": 24, "3": 21, "4": 5, "5": 3, "6": 3, "7 to 66": 18}, "modes_that_carry_the_most_heat": [{"branch": 3, "at": "q = (1/9, 0, 0)", "equivalent_wavevectors": 2, "frequency_cm-1": 40, "speed_km_per_s": 5.2, "lifetime_ps": 18, "percent_of_heat": 4.7}, {"branch": 2, "at": "q = (1/9, 0, 0)", "equivalent_wavevectors": 2, "frequency_cm-1": 21, "speed_km_per_s": 2.9, "lifetime_ps": 40, "percent_of_heat": 3.1}, {"branch": 1, "at": "q = (0, 1/5, 0)", "equivalent_wavevectors": 2, "frequency_cm-1": 19, "speed_km_per_s": 2.5, "lifetime_ps": 45, "percent_of_heat": 3.0}, {"branch": 3, "at": "q = (1/9, 1/5, 0)", "equivalent_wavevectors": 4, "frequency_cm-1": 51, "speed_km_per_s": 4.5, "lifetime_ps": 7.7, "percent_of_heat": 2.7}, {"branch": 2, "at": "q = (1/9, 1/5, 0)", "equivalent_wavevectors": 4, "frequency_cm-1": 32, "speed_km_per_s": 2.9, "lifetime_ps": 18, "percent_of_heat": 2.6}, {"branch": 1, "at": "q = (1/9, 1/5, 0)", "equivalent_wavevectors": 4, "frequency_cm-1": 24, "speed_km_per_s": 2.5, "lifetime_ps": 24, "percent_of_heat": 2.6}, {"branch": 3, "at": "q = (0, 0, 1/7)", "equivalent_wavevectors": 2, "frequency_cm-1": 39, "speed_km_per_s": 5.4, "lifetime_ps": 9.8, "percent_of_heat": 2.5}, {"branch": 1, "at": "q = (1/9, 0, 0)", "equivalent_wavevectors": 2, "frequency_cm-1": 18, "speed_km_per_s": 2.8, "lifetime_ps": 35, "percent_of_heat": 2.5}], "heat_capacity_weighted_anharmonic_linewidth_percent_of_frequency": 3.2, "cubic_forces_at_classical_thermal_displacements_percent_of_harmonic": 15, "four_phonon_percent_of_heat_carrying_phonons_scattering": 15, "tunnelling_percent_of_conductivity": 20}, "ground_state": {"method": "r²SCAN", "program": "dft", "energy_above_hull_meV_per_atom": 5, "magnetic_order": "none"}, "notes_on_the_results": {"notes": ["The direction of the lowest principal value lies along b.", "The conductivity would be 16% higher without four-phonon scattering, and unchanged in the relaxation-time approximation.", "Our own correction for the longest sound waves, which phono3py's mesh samples poorly, gives 15% of the conductivity.", "The grains' walls are taken to scatter every phonon. The conductivity in grains includes 0.42 W/(m K) of tunnelling, which was calculated again with the walls' scattering added to the modes' widths. The values by axis within one grain include tunnelling.", "Tunnelling isn't calculated again for the mean values without four-phonon scattering and with one isotope of each element, but is held at 0.41 W/(m K).", "By the fitted force constants, the lowest optical mode at Γ is 72 cm⁻¹, moving the atoms mostly along b, with 51% of its kinetic energy on O (24% on O3 and 22% on O4) and 47% on Mo; and the lowest mode of the waves that double the cell, at q = (0, 1/2, 1/2), is 49 cm⁻¹, with 36% of its kinetic energy on O (11% on O3), 34% on Mo, 18% on Se and 12% on Mg. A mode can be low because its atoms are heavy, so these shares needn't show which atom is held most loosely.", "A separate calculation of its harmonic spectrum, by frozen waves, found no imaginary mode at its own wavevectors."]}, "run_times": {"this_property": ["Drawing of randomly displaced supercells: 4 s on 4 vCPUs (AMD EPYC).", "r²SCAN single point, 112 runs: from 6 s (110 atoms, 2 k-points) to 32 s (110 atoms, 4 k-points) on 16 vCPUs, summing to 23 min.", "r²SCAN single point, 34 runs: from 17 s to 23 s (both of those: 66 atoms, 4 k-points) on 4 vCPUs (AMD EPYC), summing to 11 min.", "r²SCAN DFPT permittivity and Born charges with their ground state (22 atoms, 36 k-points, further k-points of its own for the field's response): 36 s on 16 vCPUs (AMD EPYC).", "phono3py and FourPhonon, phonon Boltzmann transport with three-phonon scattering and randomly sampled four-phonon processes, after a fit of force constants to given forces (22 atoms, 315 three-phonon q-points): 18 min on 16 vCPUs (Intel Xeon).", "Together these used 12 vCPU-hours."]}}